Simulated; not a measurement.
{"reaction": "SnCl2 + Si2H6 → SnHCl + SiH3SiH2Cl", "what": "Exchange of ligands in the gas: Cl on Sn changes places with H on the Si of Si2H6.", "about": "One reaction of two uncharged molecules in the gas. The first is a precursor for atomic layer or chemical vapour deposition, a fragment of one or the product of its earlier exchanges, and the other a co-reactant, etchant, by-product or radical that it may meet. Such reactions run where doses overlap, and are only analogues of those on a surface. The reaction was listed by rule, so the same pair may react faster in another way, and its molecules may never have been made. Each is taken as a monomer, though some, such as BH3 and many of Al's, dimerise. Formulas show which atoms are joined, and no multiple bonds.", "method": {"program": "PySCF 2.15.1, in Gaussian basis sets with density fitting. Elements beyond Kr have scalar-relativistic core potentials, and lighter ones no relativity.", "search": "The learned potential OrbMol-v2 searched each molecule's shapes, conformers and spins. It sought the path from random guesses with the bonds half made, and by drawing the free molecules together, and followed each saddle down on both sides. Isomers of one complex are taken to interconvert freely.", "structures": "The lowest few forms of each molecule and the lowest path's saddles were relaxed in ωB97X-D3(BJ), in def2-TZVP with def2-SVP on C and H. So were that path's intermediates, and the reactants' complex and the deepest one where the potential binds them by over 34 kJ/mol, in one whole spin. That functional also gave the harmonic vibrations (by finite differences), the dipoles, the Mayer bond orders and the Hirshfeld charges, whose free atoms are spherical, spin-restricted Hartree–Fock ones.", "energies": "Single points on those structures in def2-TZVPD, with no counterpoise correction. ωB97M-V is the main method, and each molecule has the spin that is lowest in it. Open shells are unrestricted, and so is a singlet saddle, pair's complex or molecule with a partly filled d shell, where ωB97X-D3(BJ) finds that lower. Those states were tested for stability only in that functional, from which the others start. The d⁰ molecules of Cr, Ru and Os were tested too, unless a doubt says otherwise, but are taken as open shells only where all four functionals prefer that by 8 kJ/mol or more, since exact exchange favours it. Other singlet molecules are restricted and untested. r²SCAN has no exact exchange, and usually puts barriers too low. Spin–orbit coupling is left out, but for the levels of free O, OH and halogen atoms, which are from separate first-order PBE0 runs in our DFT code.", "CCSD(T)": "On restricted Hartree–Fock orbitals with a frozen core, in def2-TZVPP, plus MP2's change on going to def2-QZVPP. It isn't extrapolated to a complete basis. Transition metals' outer s and p shells, and the d shells of Ga to Br and In to I, are correlated in these valence bases with no counterpoise correction, which overbinds their saddles and complexes (by up to 26 kJ/mol, or 39%, in a few tests in MP2).", "thermal_terms": "Ideal gases at 1 bar, of rigid rotors with unscaled harmonic vibrations, each in one conformer. The entropy of modes under about 100 cm⁻¹ is damped by Grimme's formula. All the methods share these terms.", "rates": "Transition-state theory from the free reactants over each saddle, with Eckart's tunnelling. That is in series with their meeting, as hard spheres 5 Å across, and with the products' parting, by detailed balance with such a meeting (or for a single product, with its falling apart at kT/h). They're forward rates, in the limit of high pressure, with any complex in a steady state. An error of 10 kJ/mol changes one eightfold at 300 °C. The shared entropies' error can be tenfold too, and isn't in the spread."}, "known_errors": ["Against measurements on small molecules, ωB97M-V missed three of our five marks. Its reaction enthalpies are off by 7 kJ/mol on average (8%) in 27 cases with no transition metal, which passed, and by 20 (24%) in 14 with one, which missed. Its 16 rates of abstraction are off threefold on average, which passed. Its 12 other rates are off twentyfold, and their changes between like cases by 106%, which missed. The worst are its only two of transition metals: Ti(NMe2)4 with NH3 is ten million times too slow, for no known reason, and Fe(CO)4 with H2, which changes spin, 20,000 times too fast. Its 20 activation energies are off by 7 kJ/mol (42%), which missed. In that order CCSD(T), which lacks that Ti case, is off by 6%, 16%, elevenfold, eightfold and 21%. Four more cases have no calculated rate. Nearly all the rates are of silanes and germanes, and none is of Mo, W, Ru, Rh or Ir, nor of an exchange between centres, a silylation, an addition to an oxo or a transfer of O.", "In 47 random cases with a rate, most of them small, a separate search from other random starts gave one over ten times higher in 1 (2%), by 300,000 times, and over ten times lower in 2.", "DFT refines only the potential's lowest saddle for a stage, unless that fails. "], "molecules": {"SnCl2": {"spin": "singlet", "reacting_bonds": ["Sn–Cl 2.35 Å, order 1.01"], "charges_e": ["Sn +0.49"], "dipole_D": 3.31, "symmetry_number": 2}, "Si2H6": {"spin": "singlet", "reacting_bonds": ["Si–H 1.49 Å, order 0.95"], "charges_e": ["Si +0.20"], "dipole_D": 0.0, "symmetry_number": 6}, "SnHCl": {"spin": "singlet", "reacting_bonds": ["Sn–H 1.77 Å, order 0.96"], "charges_e": ["Sn +0.39"], "dipole_D": 2.78, "symmetry_number": 1}, "SiH3SiH2Cl": {"spin": "singlet", "reacting_bonds": ["Si–Cl 2.06 Å, order 1.11"], "charges_e": ["Si +0.25"], "dipole_D": 1.44, "symmetry_number": 1}}, "reaction_enthalpy_at_298_K_kJ_mol": {"ωB97M-V": 60.8, "PW6B95-D3(BJ)": 67.1, "PBE0-D3(BJ)": 64.5, "r²SCAN-D4": 68.8, "CCSD(T)": 65.0, "range": "8.0 kJ/mol, 12% of their mean size", "signs": "agree"}, "of_which_zero_point_kJ_mol": -3.2, "reaction_entropy_at_298_K_J_mol_K": 16.4, "ωB97M-V_reaction_free_energy_at_1_bar_kJ_mol": {"100 °C": 54.8, "200 °C": 53.2, "300 °C": 51.7, "400 °C": 50.2}, "paths": [{"whole_spin": "singlet", "tries": 192, "path": "The lowest found. A lower one may exist.", "stages": [{"saddle_between": "the reactants' complex and the products' complex, by descents in DFT", "imaginary_mode_cm-1": "314i", "enthalpy_over_the_free_reactants_at_298_K_kJ_mol": {"ωB97M-V": 72.9, "PW6B95-D3(BJ)": 64.9, "PBE0-D3(BJ)": 60.0, "r²SCAN-D4": 62.7, "CCSD(T)": 75.5, "range": "15.5 kJ/mol, 23% of their mean size", "signs": "agree"}, "of_which_zero_point_kJ_mol": 3.4, "entropy_at_298_K_J_mol_K": -163.3, "parting": ["Sn–Cl 2.55 Å, order 0.55", "Si–H 1.71 Å, order 0.45"], "forming": ["Sn–H 1.89 Å, order 0.47", "Si–Cl 2.38 Å, order 0.60"], "other_bonds_between_the_two": ["Sn–Si 3.23 Å, order 0.18"], "charge_on_the_first_reactants_atoms_e": 0.06, "structure_Å": "Sn 0.00 0.00 0.00; Cl 2.27 -0.67 0.05; Cl -0.62 -1.41 2.03; Si 1.25 -4.06 -0.02; H 2.18 -3.80 1.11; H 1.83 -3.60 -1.31; H 1.00 -5.53 -0.10; Si -0.83 -3.10 0.37; H -1.48 -3.84 1.49; H -1.81 -3.36 -0.73; H -0.52 -1.72 -0.59"}], "lowest_complexes_found": [{"what": "the products' complex", "enthalpy_over_the_free_reactants_at_298_K_kJ_mol": {"ωB97M-V": 22.6, "PW6B95-D3(BJ)": 25.7, "PBE0-D3(BJ)": 24.9, "r²SCAN-D4": 31.5, "range": "8.9 kJ/mol, 34% of their mean size", "signs": "agree"}, "entropy_at_298_K_J_mol_K": -150.4, "parting": ["Sn–Cl 2.79 Å, order 0.30", "Si–H 3.46 Å, order 0.00"], "forming": ["Sn–H 1.77 Å, order 0.92", "Si–Cl 2.12 Å, order 0.92"], "charge_on_the_first_reactants_atoms_e": -0.01}]}], "rates": {"°C": [100, 200, 300, 400], "log10_rate_constant_cm3_per_molecule_and_s": {"ωB97M-V": [-25.2, -22.9, -21.4, -20.3], "PW6B95-D3(BJ)": [-24.1, -22.1, -20.7, -19.7], "PBE0-D3(BJ)": [-23.4, -21.5, -20.3, -19.4], "r²SCAN-D4": [-23.8, -21.8, -20.5, -19.6], "CCSD(T)": [-25.6, -23.2, -21.7, -20.5], "range": [2.2, 1.7, 1.4, 1.1]}, "ωB97M-V_log10_chance_per_collision": [-15.7, -13.5, -12.0, -11.0], "ωB97M-V_limited_at_300_°C_by": "a saddle", "ωB97M-V_tunnelling_factor_at_the_highest_saddle": [1.1, 1.0, 1.0, 1.0]}, "run_times": ["search over shapes, conformers and spins, with the learned potential OrbMol-v2, 4 runs (3 to 8 atoms): 10 to 16 s each on 4 vCPUs (AMD EPYC, Intel Xeon).", "ωB97X-D3(BJ) relaxations and vibrations, and single points in four functionals, in PySCF, 4 runs (3 to 8 atoms): 30 to 114 s each on 4 vCPUs (AMD EPYC, Intel Xeon).", "search for a reaction's path, with the learned potential OrbMol-v2, 2 runs (11 atoms): 265 to 330 s each on 16 vCPUs (AMD EPYC).", "ωB97X-D3(BJ) saddle search and vibrations, and single points in four functionals, in PySCF (11 atoms): 640 s on 8 vCPUs (AMD EPYC).", "ωB97X-D3(BJ) relaxation of a complex, its vibrations, and single points in four functionals, in PySCF (11 atoms): 312 s on 8 vCPUs (AMD EPYC).", "CCSD(T) in a triple-zeta basis, and MP2 in that and a quadruple-zeta one, in PySCF (11 atoms): 502 s on 16 vCPUs (AMD EPYC).", "CCSD(T) in a triple-zeta basis, and MP2 in that and a quadruple-zeta one, in PySCF, 4 runs (3 to 8 atoms): 46 to 179 s each on 4 vCPUs (AMD EPYC)."]}